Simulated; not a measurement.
{"material": "P-6m2 WN(10-10) on P-1 HfZrO₄(110) [baddeleyite (110)]", "family": "metals on semiconductors and insulators", "design": {"substrate": "HfZrO4", "film": "WN", "fit": 1}, "method": "One abrupt interface between two stoichiometric slabs in vacuum, at 0 K, with the film strained to the substrate. Indices are on the axes of each space group's standard setting. Each crystal was relaxed beforehand in r²SCAN+rVV10 in VASP. The learned potential PET-MAD ranked its faces and endings, and with D3 chose the arrangement, and but for magnetic metals and some other magnets set the film's thinning and inner displacements and each slab's far face, which DFT holds as they are. r²SCAN+rVV10 in our DFT code (PAW, 480 eV, dipole correction) relaxed up to 6 Å on each side of the interface, and the same atoms of each slab alone, for up to three pairs of endings. The values are those of the pair with the highest work of separation less the cost of its two cuts, which is the potential's less what the bare slabs gain in DFT. Band edges are those of the unstrained bulk crystals in HSE06, plus any spin–orbit shift from r²SCAN in VASP, lined up by the atoms' potentials in each slab's middle, and followed to the interface along any field there.", "check_against_measurements": {"summary": "The barriers were compared with published measurements on 249 pairs, whatever face was measured and with a pair's two barriers related by its measured gap, and were 0.45 eV off for electrons and 0.53 for holes (root mean square), with the largest misses on wide gaps. Their differences between two substrates under one metal beat predicting none, though for electrons only narrowly without the gaps of over 5 eV, but those between two metals on one substrate didn't: they were 0.44 eV off against 0.38, though 70% of those measured at 0.2 eV or more had the right sign. The works were compared with those of 62 pairs, mostly from liquid drops on ceramics or glass and then raised by 28% (the median by which the solid metals' calculated surface energies exceed their liquids' measured surface tensions), and were 0.76 J/m² too high on average, most of all on nitrides, SiC and diamond, and their differences were worse than predicting none (1.04 against 0.54 J/m²). The dipole is unchecked. Where two metals' barriers were calculated to differ by 0.65 eV or more, the measured difference was typically a third of that, so a ranking of metals is the calculation's, and may not hold in real contacts. The 25 electron barriers that were calculated at 0.6 eV or less, with 1.5 eV or more for holes, were 0.5 eV too low on average. About a fifth of the library was added after this comparison: most of its magnets, ordered alloys and semimetals, every crystal of over 24 atoms, and those with Pr, Nd or a noble gas. Eleven electron barriers with those metals, seven of them Cr's, were then 0.77 eV off, or 0.43 without Cr on BN, which was 2.2 eV too low. Three more were stopped unfinished.", "properties": {"electron barrier": {"bar": "missed, with an error in a change of substrate of 0.63 eV, against a bar of 0.40 and 1.31 for predicting no change", "least_change_taken_as_resolved": "0.65 eV"}, "hole barrier": {"bar": "missed, with an error in a change of substrate of 0.80 eV, against a bar of 0.40 and 1.71 for predicting no change", "least_change_taken_as_resolved": "0.8 eV"}}, "failed": {"a barrier's change between two metals on one substrate": "an error of 0.44 eV, against a bar of 0.40 and 0.38 for predicting no change", "work of separation": "an error in a change of 1.04 J/m², against a bar of 0.45 and 0.54 for predicting no change"}}, "known_limit": "Against measurements of liquid metals on crystals with a gap, this method's works of separation did worse than predicting no change. They are those of ideal, clean faces, and can be many times the measured ones, above all on diamond, SiC and nitrides.", "warnings": ["HfZrO₄ is a small ordered cell, which stands for a crystal whose mixed atoms are usually disordered. Its gap and band edges may differ from a random one's by a few tenths of an eV.", "Nothing tests how far the two crystals would react in time, or whether this interface could be grown. Other faces, endings or oxygen contents can give very different values."], "substrate": {"formula": "HfZrO4", "space_group": "P-1", "lattice_lengths_A": [5.118, 5.194, 5.295], "face": "(110)", "cells_in_the_ending": 1, "outer_planes_before_relaxing": "ZrO₃, Hf at 0.5 Å, O at 0.8 Å, O at 1.5 Å", "on_the_relaxed_bare_face": "each element's outermost atom lies at a depth of 0.0 Å for O, 0.4 Å for Zr and 0.5 Å for Hf", "hse06_gap_eV": 5.37, "r2scan_rvv10_gap_without_spin_orbit_coupling_eV": 4.29, "spin_orbit_coupling_included": true, "bare_ionisation_energy_eV": 6.95, "bare_electron_affinity_eV": 1.58}, "film": {"formula": "WN", "space_group": "P-6m2", "lattice_lengths_A": [2.845, 2.845, 2.888], "face": "(10-10)", "cells_in_the_ending": 1, "outer_planes_before_relaxing": "N, W at 0.8 Å, N at 2.5 Å", "on_the_relaxed_bare_face": "each element's outermost atom lies at a depth of 0.0 Å for N and 0.7 Å for W", "note": "The lattice lengths are the unstrained crystal's, and the bare levels the strained film's.", "bare_work_function_eV": 5.24}, "fit": "9 cells of WN(10-10) on 2 of HfZrO₄(110), with [1-210] along [1-1-1], in 76.6 Å² and 210 atoms; the film is strained by +4.0% and −0.4% in the plane and −1.1% along its normal", "values": {"electron_barrier_eV": 1.88, "hole_barrier_eV": 3.49, "work_of_separation_J_per_m2": 1.55, "shortest_distance_across_A": 1.88, "interface_dipole_eV": 1.78}, "standard_errors": {}, "definitions": {"electron_barrier_eV": "The substrate's conduction edge less the Fermi level.", "hole_barrier_eV": "The Fermi level less the substrate's valence edge.", "work_of_separation_J_per_m2": "The energy to part the interface into two relaxed slabs, with the film still strained.", "shortest_distance_across_A": "The shortest distance between an atom of the substrate and one of the film.", "interface_dipole_eV": "How far joining raises the film's levels against the substrate's, from where a common vacuum level puts them."}, "search": ["the learned potential PET-MAD, with D3's dispersion, relaxed 32 placings, and has a work of separation of 1.18 J/m² for this one", "HfZrO₄ ends, before relaxing and in one cell of its face, in ZrO₃, Hf at 0.5 Å, O at 0.8 Å, O at 1.5 Å", "WN ends, before relaxing and in one cell of its face, in N, W at 0.8 Å, N at 2.5 Å", "HfZrO₄'s indices are on its ordered cell's axes, and its (110) is the (110) face of its parent baddeleyite"], "other_endings": [], "bonding": "shortest distance across 1.88 Å (W–O, the film's atom first); contacts within 1.17 times their covalent radii and 0.7 Å of both atoms' shortest: W–O 3.9 per nm² at 1.88–2.08 Å, N–Hf 2.6 per nm² at 2.28–2.31 Å, N–Zr 3.9 per nm² at 2.31–2.88 Å", "structure": {"cell_A": [[-4.474, 7.237, 0.0], [-6.115, -7.237, 0.0], [0.0, 0.0, 43.2]], "symbols": "O O O Zr Hf O O Hf Zr O O O O O O Zr Hf O O Hf Zr O O O O O O Zr Hf O O Hf Zr O O O O O O Zr Hf O O Hf Zr O O O O O O Zr Hf O O Hf Zr O O O O O O Zr Hf O O Hf Zr O O O O O O Zr Hf O O Hf Zr O O O O O O Zr Hf O O Hf Zr O O O O O O Zr Hf O O Hf Zr O O O O O O Zr Hf O O Hf Zr O O O W N W N W N W N W N W N W N W N W N W N W N W N W N W N W N W N W N W N W N W N W N W N W N W N W N W N W N W N W N W N W N W N W N W N W N W N W N W N W N W N W N W N W N W N W N", "substrate_atoms": 120, "positions_from_the_learned_potential_A": [[-2.73, 4.17, 7.12], [-6.33, -2.98, 7.16], [-9.13, -0.1, 7.24], [-7.51, -4.66, 7.48], [-7.6, -1.35, 7.62], [-1.25, 0.48, 7.44], [-5.01, 2.27, 8.6], [-4.04, 4.07, 8.74], [-4.87, 0.23, 8.88], [-2.39, 2.7, 9.13], [-6.13, -1.46, 9.2], [-8.76, -1.55, 9.31], [-3.68, 0.66, 10.67], [-1.04, 0.75, 10.74], [-4.04, 3.63, 10.82], [-7.52, -1.01, 10.98], [-2.33, 2.38, 11.17], [-7.52, -3.05, 11.41], [-5.78, -1.29, 12.14], [-4.9, 0.52, 12.45], [-5.78, -3.29, 12.63], [-8.44, -0.68, 12.75], [-7.01, -5.08, 12.85], [-3.54, 2.22, 12.9], [-3.68, 4.41, 14.3], [-7.15, -2.77, 14.35], [-4.91, 0.07, 14.45], [-2.26, 2.68, 14.57], [-8.45, -1.13, 14.76], [-2.27, 0.68, 15.07], [-6.61, -4.81, 15.76], [-5.73, -3.0, 16.07], [-0.5, 0.43, 16.26], [-3.16, 3.04, 16.38], [-7.03, -1.36, 16.47], [-9.67, -1.3, 16.52], [-4.52, 0.89, 17.93], [-1.87, 0.95, 17.98], [-5.74, -3.45, 18.07], [-8.39, -0.84, 18.19], [-3.17, 2.59, 18.38], [-8.4, -2.83, 18.69], [-6.6, -1.1, 19.39], [-6.56, -6.5, 19.66], [-6.63, -3.08, 19.88], [-9.25, -0.43, 20.02], [-1.77, 2.36, 20.13], [-4.39, 2.42, 20.16], [-4.53, 4.56, 21.54], [-8.01, -2.63, 21.54], [-0.45, 0.39, 21.64], [-3.09, 2.91, 21.79], [-9.32, -0.91, 22.02], [-3.17, 1.01, 22.44], [-7.33, -4.56, 23.15], [-6.55, -2.7, 23.33], [-1.33, 0.58, 23.44], [-4.08, 3.44, 23.82], [-7.85, -1.2, 23.47], [-4.54, 6.16, 23.54], [-3.55, -3.07, 7.12], [-5.51, 4.26, 7.16], [-3.84, -0.1, 7.24], [-6.69, 2.58, 7.48], [-2.31, -1.35, 7.62], [-6.55, 0.48, 7.44], [-5.83, -4.97, 8.6], [-4.86, -3.16, 8.74], [-10.16, 0.23, 8.88], [-7.68, 2.7, 9.13], [-5.31, 5.78, 9.2], [-3.46, -1.55, 9.31], [-8.98, 0.66, 10.67], [-6.34, 0.75, 10.74], [-4.86, -3.61, 10.82], [-2.23, -1.01, 10.98], [-7.63, 2.38, 11.17], [-6.7, 4.19, 11.41], [-4.96, 5.94, 12.14], [-5.72, -6.72, 12.45], [-4.96, 3.95, 12.63], [-3.14, -0.68, 12.75], [-6.19, 2.16, 12.85], [-4.36, -5.02, 12.9], [-4.5, -2.83, 14.3], [-6.33, 4.47, 14.35], [-10.2, 0.07, 14.45], [-7.56, 2.68, 14.57], [-3.15, -1.13, 14.76], [-7.57, 0.68, 15.07], [-5.79, 2.43, 15.76], [-4.91, 4.24, 16.07], [-5.8, 0.43, 16.26], [-3.98, -4.2, 16.38], [-1.73, -1.36, 16.47], [-4.38, -1.3, 16.52], [-9.81, 0.89, 17.93], [-7.16, 0.95, 17.98], [-4.92, 3.79, 18.07], [-3.1, -0.84, 18.19], [-3.99, -4.65, 18.38], [-3.11, -2.83, 18.69], [-1.31, -1.09, 19.38], [-5.74, 0.72, 19.71], [-5.81, 4.15, 19.85], [-3.96, -0.43, 20.06], [-7.06, 2.35, 20.14], [-5.2, -4.77, 20.16], [-5.36, -2.63, 21.63], [-2.71, -2.57, 21.51], [-5.82, 0.24, 21.74], [-3.88, -4.33, 21.8], [-4.05, -0.87, 22.07], [-8.56, 1.01, 22.53], [-6.58, 2.6, 22.98], [-5.85, 4.53, 23.2], [-6.76, 0.62, 23.58], [-4.35, -3.33, 23.78], [-2.55, -1.08, 23.46], [-5.32, -0.89, 23.95], [-2.86, 0.97, 36.08], [-3.38, -1.04, 35.41], [-2.11, -0.23, 33.77], [-2.64, -2.24, 32.93], [-2.86, 0.97, 31.32], [-3.39, -1.04, 30.51], [-2.1, -0.23, 28.9], [-2.52, -2.17, 28.13], [-2.94, 0.99, 26.49], [-3.3, -0.96, 25.83], [-5.4, -0.64, 36.08], [-5.92, -2.64, 35.41], [-4.65, -1.84, 33.77], [-5.17, -3.85, 32.93], [-5.4, -0.64, 31.32], [-5.92, -2.65, 30.51], [-4.61, -1.83, 28.81], [-5.29, -3.94, 28.13], [-5.34, -0.94, 26.11], [-6.26, -2.78, 25.59], [-7.93, -2.24, 36.08], [-2.34, 2.98, 35.41], [-7.18, -3.44, 33.77], [-1.59, 1.78, 32.93], [-7.94, -2.25, 31.32], [-2.34, 2.98, 30.51], [-7.18, -3.44, 28.92], [-1.63, 1.76, 28.14], [-8.07, -2.32, 26.52], [-2.3, 2.9, 25.79], [-1.37, -1.44, 36.08], [-6.37, 3.79, 35.41], [-5.09, 4.6, 33.77], [-5.62, 2.58, 32.93], [-1.37, -1.44, 31.32], [-6.37, 3.78, 30.51], [-5.11, 4.6, 28.9], [-5.76, 2.54, 28.13], [-1.36, -1.49, 26.5], [-6.35, 3.9, 25.48], [-3.91, -3.05, 36.08], [-4.43, -5.06, 35.41], [-7.63, 2.99, 33.77], [-8.16, 0.97, 32.93], [-3.91, -3.05, 31.32], [-4.43, -5.06, 30.51], [-7.66, 2.98, 28.89], [-8.11, 1.0, 28.12], [-3.94, -3.18, 25.61], [-4.56, -5.19, 25.72], [-6.44, -4.66, 36.08], [-0.85, 0.57, 35.41], [-5.69, -5.86, 33.77], [-4.58, 6.6, 32.93], [-6.44, -4.66, 31.32], [-0.85, 0.57, 30.51], [-5.7, -5.88, 28.89], [-4.58, 6.57, 28.12], [-6.48, -4.71, 26.49], [-0.89, 0.55, 25.73], [-4.35, 3.38, 36.08], [-4.87, 1.38, 35.41], [-3.6, 2.18, 33.77], [-4.13, 0.17, 32.93], [-4.36, 3.38, 31.32], [-4.88, 1.37, 30.51], [-3.6, 2.18, 28.92], [-4.05, 0.26, 28.15], [-4.28, 3.32, 25.66], [-4.97, 1.4, 25.66], [-6.89, 1.78, 36.08], [-7.41, -0.23, 35.41], [-6.14, 0.58, 33.77], [-6.66, -1.44, 32.93], [-6.89, 1.77, 31.32], [-7.42, -0.24, 30.51], [-6.13, 0.58, 28.86], [-6.43, -1.34, 27.97], [-6.91, 1.86, 26.48], [-7.36, -0.04, 25.74], [-9.42, 0.17, 36.08], [-3.83, 5.4, 35.41], [-8.67, -1.03, 33.77], [-3.08, 4.19, 32.93], [-9.43, 0.16, 31.32], [-3.84, 5.39, 30.51], [-8.66, -1.06, 28.88], [-3.03, 4.21, 28.19], [-9.39, 0.15, 26.44], [-3.74, 5.48, 25.82]], "relaxed_positions_A": [[-2.73, 4.17, 7.12], [-6.33, -2.98, 7.16], [-9.13, -0.1, 7.24], [-7.51, -4.66, 7.48], [-7.6, -1.35, 7.62], [-1.25, 0.48, 7.44], [-5.01, 2.27, 8.6], [-4.04, 4.07, 8.74], [-4.87, 0.23, 8.88], [-2.39, 2.7, 9.13], [-6.13, -1.46, 9.2], [-8.76, -1.55, 9.31], [-3.68, 0.66, 10.67], [-1.04, 0.75, 10.74], [-4.04, 3.63, 10.82], [-7.52, -1.01, 10.98], [-2.33, 2.38, 11.17], [-7.52, -3.05, 11.41], [-5.78, -1.29, 12.14], [-4.9, 0.52, 12.45], [-5.78, -3.29, 12.63], [-8.44, -0.68, 12.75], [-7.01, -5.08, 12.85], [-3.54, 2.22, 12.9], [-3.68, 4.41, 14.3], [-7.15, -2.77, 14.35], [-4.91, 0.07, 14.45], [-2.26, 2.68, 14.57], [-8.45, -1.13, 14.76], [-2.27, 0.68, 15.07], [-6.61, -4.81, 15.76], [-5.73, -3.0, 16.07], [-0.5, 0.43, 16.26], [-3.16, 3.04, 16.38], [-7.03, -1.36, 16.47], [-9.67, -1.3, 16.52], [-4.52, 0.89, 17.93], [-1.87, 0.95, 17.98], [-5.74, -3.45, 18.07], [-8.39, -0.84, 18.19], [-3.17, 2.59, 18.38], [-8.4, -2.83, 18.69], [-6.59, -1.1, 19.37], [-6.56, -6.51, 19.68], [-6.64, -3.09, 19.9], [-9.23, -0.42, 20.02], [-1.76, 2.35, 20.11], [-4.39, 2.42, 20.16], [-4.51, 4.58, 21.51], [-8.01, -2.64, 21.53], [-0.45, 0.4, 21.65], [-3.09, 2.91, 21.8], [-9.3, -0.91, 22.03], [-3.16, 0.99, 22.41], [-7.36, -4.56, 23.15], [-6.54, -2.74, 23.35], [-1.34, 0.57, 23.47], [-4.04, 3.4, 23.75], [-7.8, -1.21, 23.45], [-4.52, 6.16, 23.56], [-3.55, -3.07, 7.12], [-5.51, 4.26, 7.16], [-3.84, -0.1, 7.24], [-6.69, 2.58, 7.48], [-2.31, -1.35, 7.62], [-6.55, 0.48, 7.44], [-5.83, -4.97, 8.6], [-4.86, -3.16, 8.74], [-10.16, 0.23, 8.88], [-7.68, 2.7, 9.13], [-5.31, 5.78, 9.2], [-3.46, -1.55, 9.31], [-8.98, 0.66, 10.67], [-6.34, 0.75, 10.74], [-4.86, -3.61, 10.82], [-2.23, -1.01, 10.98], [-7.63, 2.38, 11.17], [-6.7, 4.19, 11.41], [-4.96, 5.94, 12.14], [-5.72, -6.72, 12.45], [-4.96, 3.95, 12.63], [-3.14, -0.68, 12.75], [-6.19, 2.16, 12.85], [-4.36, -5.02, 12.9], [-4.5, -2.83, 14.3], [-6.33, 4.47, 14.35], [-10.2, 0.07, 14.45], [-7.56, 2.68, 14.57], [-3.15, -1.13, 14.76], [-7.57, 0.68, 15.07], [-5.79, 2.43, 15.76], [-4.91, 4.24, 16.07], [-5.8, 0.43, 16.26], [-3.98, -4.2, 16.38], [-1.73, -1.36, 16.47], [-4.38, -1.3, 16.52], [-9.81, 0.89, 17.93], [-7.16, 0.95, 17.98], [-4.92, 3.79, 18.07], [-3.1, -0.84, 18.19], [-3.99, -4.65, 18.38], [-3.11, -2.83, 18.69], [-1.3, -1.09, 19.36], [-5.74, 0.71, 19.74], [-5.81, 4.14, 19.86], [-3.96, -0.44, 20.05], [-7.05, 2.35, 20.12], [-5.2, -4.77, 20.16], [-5.37, -2.62, 21.62], [-2.71, -2.57, 21.5], [-5.81, 0.26, 21.74], [-3.88, -4.34, 21.81], [-4.05, -0.87, 22.06], [-8.54, 1.0, 22.53], [-6.57, 2.61, 22.99], [-5.83, 4.54, 23.19], [-6.76, 0.62, 23.62], [-4.38, -3.43, 23.71], [-2.56, -1.1, 23.47], [-5.28, -0.88, 23.94], [-2.89, 1.09, 36.16], [-3.42, -0.92, 35.49], [-2.14, -0.11, 33.84], [-2.67, -2.12, 33.0], [-2.9, 1.09, 31.39], [-3.42, -0.92, 30.58], [-2.1, -0.13, 29.0], [-2.5, -2.03, 28.13], [-2.97, 1.2, 26.55], [-3.2, -0.71, 25.94], [-5.43, -0.52, 36.16], [-5.95, -2.53, 35.49], [-4.68, -1.72, 33.84], [-5.21, -3.73, 33.0], [-5.43, -0.52, 31.39], [-5.96, -2.53, 30.58], [-4.52, -1.7, 28.82], [-5.32, -3.82, 28.2], [-5.08, -1.12, 26.0], [-6.23, -2.74, 25.62], [-7.97, -2.13, 36.16], [-2.37, 3.1, 35.49], [-7.21, -3.33, 33.84], [-1.63, 1.9, 33.0], [-7.97, -2.13, 31.39], [-2.38, 3.1, 30.58], [-7.19, -3.29, 28.99], [-1.69, 1.85, 28.2], [-7.96, -2.1, 26.65], [-2.26, 3.2, 25.9], [-1.4, -1.32, 36.16], [-6.4, 3.91, 35.49], [-5.13, 4.71, 33.84], [-5.65, 2.7, 33.0], [-1.41, -1.33, 31.39], [-6.4, 3.9, 30.58], [-5.14, 4.69, 28.94], [-5.81, 2.6, 28.19], [-1.31, -1.32, 26.56], [-6.23, 4.18, 25.44], [-3.94, -2.93, 36.16], [-4.46, -4.94, 35.49], [-7.66, 3.11, 33.84], [-8.19, 1.09, 33.0], [-3.94, -2.93, 31.39], [-4.46, -4.95, 30.58], [-7.71, 3.07, 28.93], [-8.19, 1.06, 28.21], [-3.75, -3.34, 25.54], [-4.66, -5.08, 25.79], [-6.47, -4.54, 36.16], [-0.88, 0.69, 35.49], [-5.72, -5.74, 33.84], [-4.61, 6.72, 33.0], [-6.48, -4.54, 31.39], [-0.88, 0.68, 30.58], [-5.75, -5.72, 28.97], [-4.63, 6.71, 28.21], [-6.51, -4.59, 26.56], [-0.89, 0.7, 25.72], [-4.39, 3.5, 36.16], [-4.91, 1.49, 35.49], [-3.63, 2.3, 33.84], [-4.16, 0.29, 33.0], [-4.39, 3.5, 31.39], [-4.91, 1.49, 30.58], [-3.63, 2.33, 28.99], [-4.0, 0.42, 28.21], [-4.2, 3.32, 25.63], [-5.07, 1.51, 25.77], [-6.92, 1.89, 36.16], [-7.44, -0.11, 35.49], [-6.17, 0.69, 33.84], [-6.7, -1.32, 33.0], [-6.92, 1.89, 31.39], [-7.45, -0.12, 30.58], [-6.15, 0.65, 28.94], [-6.15, -1.12, 27.77], [-6.93, 1.79, 26.57], [-7.55, -0.03, 25.77], [-9.46, 0.29, 36.16], [-3.86, 5.51, 35.49], [-8.71, -0.91, 33.84], [-3.12, 4.31, 33.0], [-9.46, 0.28, 31.39], [-3.87, 5.51, 30.58], [-8.77, -0.94, 29.03], [-3.03, 4.37, 28.27], [-9.45, 0.25, 26.49], [-3.74, 5.55, 25.92]], "largest_force_eV_per_A": 0.077}, "run_times": ["structure search with the learned potential PET-MAD and D3 (210 atoms): 286 s on 16 vCPUs (Intel Xeon).", "r²SCAN+rVV10 potentials and edges of a bulk crystal in our DFT code (12 atoms): 6 s on 16 vCPUs (AMD EPYC).", "HSE06 band edges of a bulk crystal in our DFT code (12 atoms): 9 s on 16 vCPUs (AMD EPYC).", "r²SCAN+rVV10 relaxation of a slab in our DFT code, 3 runs (90 to 210 atoms): 58 to 1,312 s each on 16 vCPUs (AMD EPYC, Intel Xeon).", "r²SCAN+rVV10 single point of a slab in our DFT code (210 atoms): 728 s on 60 vCPUs (Intel Xeon).", "r²SCAN+rVV10 single point of a slab in our DFT code, 2 runs (90 to 120 atoms): 63 to 131 s each on 16 vCPUs (AMD EPYC)."]}